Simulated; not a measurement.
{"material": "Fm-3m SrTe(100) on I4/mcm Ba₃SiO₅(001)", "family": "junctions of semiconductors and insulators", "design": {"substrate": "Ba3SiO5", "film": "SrTe", "fit": 1}, "method": "One abrupt interface between two stoichiometric slabs in vacuum, at 0 K, with the film strained to the substrate. Each crystal was relaxed beforehand in r²SCAN+rVV10 in VASP. The learned potential PET-MAD ranked its faces and endings, and with D3 chose the arrangement, and but for a ferromagnet set the film's thinning and inner displacements and each slab's far face, which DFT holds as they are. r²SCAN+rVV10 in our DFT code (PAW, 480 eV, dipole correction) relaxed up to 6 Å on each side of the interface, and the same atoms of each slab alone, for up to three pairs of endings. The values are those of the pair with the highest work of separation less what its two cuts cost in the potential. Band edges are those of the unstrained bulk crystals in HSE06, plus any spin–orbit shift from r²SCAN in VASP, lined up by the atoms' potentials in each slab's middle, and followed to the interface along any field there.", "check_against_measurements": {"summary": "The valence offsets were compared with published measurements on 103 pairs, whatever face was measured, and the conduction offsets on 40, many of them derived from measured gaps. They were 0.91 and 0.93 eV off (root mean square). Half of the valence offsets were within 0.38 eV, but 19 missed by over 1 eV, and the worst by 3.9 eV. Sorted afterwards, those with a face that is said to be made neutral by a partly filled plane, or with a warning of a field, did no better than predicting no change, and those with a gap of over 6 eV were about 1.2 eV off. The work and the dipole are unchecked. About a fifth of the library was added after this comparison: most of its magnets, ordered alloys and semimetals, every crystal of over 24 atoms, and those with Pr, Nd or a noble gas.", "properties": {"valence offset": {"bar": "missed, with a mean error in a change of 0.92 eV, against a bar of 0.35 and 1.76 for predicting no change", "least_change_taken_as_resolved": "0.95 eV"}, "conduction offset": {"bar": "missed, with a mean error in a change of 0.70 eV, against a bar of 0.35 and 1.42 for predicting no change", "least_change_taken_as_resolved": "0.95 eV"}}}, "known_limit": "An outer plane is only partly filled on Ba₃SiO₅(001) (which keeps Ba₂O of a plane of Ba₄O₂). Such a face's bare levels may be far from a real surface's, and so may the line-up where the crystals hardly bond. The comparison with measurements didn't count these among its partly filled polar planes. Our DFT code often warns that a k-mesh, which is shifted off Γ, lacks the crystal's symmetry. For 107 bulk crystals with that warning, the HSE06 gaps were within 0.1 eV of VASP's. Its effect on the slabs is untested.", "warnings": ["Nothing tests whether the two crystals would react, or whether this interface could be grown. Other faces, endings or oxygen contents can give very different values."], "caution": "Some of these results are doubtful; see the notes after them.", "substrate": {"formula": "Ba3SiO5", "space_group": "I4/mcm", "lattice_lengths_A": [7.252, 7.252, 11.241], "face": "(001)", "cells_in_the_ending": 1, "outer_planes_before_relaxing": "Ba₂O, O₄ at 1.8 Å, Ba₂Si₂ at 2.8 Å", "hse06_gap_eV": 4.94, "spin_orbit_coupling_included": true, "bare_ionisation_energy_eV": 2.91, "bare_electron_affinity_eV": -2.03}, "film": {"formula": "SrTe", "space_group": "Fm-3m", "lattice_lengths_A": [6.679, 6.679, 6.679], "face": "(100)", "cells_in_the_ending": 1, "outer_planes_before_relaxing": "SrTe, SrTe at 3.3 Å", "hse06_gap_eV": 2.2, "spin_orbit_coupling_included": true, "bare_ionisation_energy_eV": 4.55, "bare_electron_affinity_eV": 2.36}, "fit": "5 cells of SrTe(100) on 2 of Ba₃SiO₅(001), with [031] along [110], in 105.2 Å² and 204 atoms; the film is strained by −2.9% and −2.9% in the plane and +0.9% along its normal", "values": {"valence_offset_eV": 0.75, "conduction_offset_eV": -1.99, "work_of_separation_J_per_m2": 0.59, "shortest_distance_across_A": 2.3, "interface_dipole_eV": 2.4, "alignment": "straddling (type I), with the lower conduction edge in SrTe and the higher valence edge in SrTe"}, "standard_errors": {}, "definitions": {"valence_offset_eV": "The film's valence edge less the substrate's.", "conduction_offset_eV": "The film's conduction edge less the substrate's.", "work_of_separation_J_per_m2": "The energy to part the interface into two relaxed slabs, with the film still strained.", "shortest_distance_across_A": "The shortest distance between an atom of the substrate and one of the film.", "interface_dipole_eV": "How far joining raises the film's levels against the substrate's, from where a common vacuum level puts them."}, "search": ["the learned potential PET-MAD, with D3's dispersion, relaxed 32 placings, and has a work of separation of 0.57 J/m² for this one", "Ba₃SiO₅ ends, before relaxing and in one cell of its face, in Ba₂O, O₄ at 1.8 Å, Ba₂Si₂ at 2.8 Å", "SrTe ends, before relaxing and in one cell of its face, in SrTe, SrTe at 3.3 Å"], "other_endings": [], "bonding": "shortest distance across 2.30 Å (Sr–O, the film's atom first); contacts within 1.17 times their covalent radii and 0.7 Å of both atoms' shortest: Sr–O 1.9 per nm² at 2.30 Å, Te–Ba 3.8 per nm² at 3.64–3.74 Å, Sr–Ba 1.9 per nm² at 4.20 Å", "structure": {"cell_A": [[7.252, 7.252, 0.0], [-7.252, 7.252, 0.0], [0.0, 0.0, 56.0]], "symbols": "Ba Ba O O O O O Ba Ba Si Si O O O O Ba Ba Ba Ba O O O O O O Ba Ba Si Si O O O O Ba Ba Ba Ba O O O O O O Ba Ba Si Si O O O O Ba Ba Ba Ba O O O O O O Ba Ba Si Si O O O O Ba Ba O Ba Ba O O O O O Ba Ba Si Si O O O O Ba Ba Ba Ba O O O O O O Ba Ba Si Si O O O O Ba Ba Ba Ba O O O O O O Ba Ba Si Si O O O O Ba Ba Ba Ba O O O O O O Ba Ba Si Si O O O O Ba Ba O Sr Te Sr Te Sr Te Sr Te Sr Te Sr Te Sr Te Sr Te Sr Te Sr Te Sr Te Sr Te Sr Te Sr Te Sr Te Sr Te Sr Te Sr Te Sr Te Sr Te Sr Te Sr Te Sr Te Sr Te Sr Te Sr Te Sr Te Sr Te Sr Te Sr Te", "substrate_atoms": 144, "positions_from_the_learned_potential_A": [[-1.16, 9.18, 6.85], [1.16, 5.32, 6.84], [7.24, 7.24, 6.78], [-2.74, 8.32, 8.55], [-0.98, 11.71, 8.44], [2.74, 6.19, 8.54], [0.99, 2.77, 8.46], [0.0, 0.0, 9.57], [3.63, 3.63, 9.52], [0.0, 3.62, 9.44], [-3.63, 7.25, 9.42], [-0.88, 9.91, 10.45], [4.6, 6.38, 10.45], [0.88, 4.6, 10.44], [-4.6, 8.11, 10.45], [2.31, 5.93, 12.26], [-2.31, 8.57, 12.26], [1.32, 2.31, 12.26], [-1.32, 12.2, 12.26], [3.63, 3.63, 12.26], [0.0, 0.0, 12.26], [0.93, 4.55, 14.08], [-4.55, 8.18, 14.08], [-0.93, 9.95, 14.08], [4.55, 6.32, 14.08], [3.63, 3.63, 15.07], [0.0, 0.0, 15.07], [-3.63, 7.25, 15.07], [-0.0, 3.63, 15.07], [2.7, 6.32, 16.05], [0.93, 2.7, 16.05], [-2.7, 8.18, 16.05], [-0.93, 11.81, 16.05], [-1.32, 9.56, 17.88], [1.32, 4.94, 17.88], [4.94, 5.93, 17.88], [-4.94, 8.57, 17.88], [0.0, 0.0, 17.88], [3.63, 3.63, 17.88], [-2.7, 8.18, 19.7], [-0.93, 11.81, 19.7], [2.7, 6.32, 19.7], [0.93, 2.7, 19.7], [0.0, 0.0, 20.69], [3.63, 3.63, 20.69], [-0.0, 3.63, 20.69], [-3.63, 7.25, 20.69], [-0.93, 9.95, 21.67], [4.55, 6.32, 21.67], [0.93, 4.55, 21.67], [-4.55, 8.18, 21.67], [2.3, 5.95, 23.51], [-2.32, 8.57, 23.49], [1.29, 2.33, 23.52], [-1.29, 12.21, 23.51], [3.61, 3.66, 23.56], [-7.22, 7.26, 23.53], [0.88, 4.59, 25.34], [-4.57, 8.15, 25.27], [-0.97, 10.02, 25.24], [4.68, 6.49, 25.33], [3.64, 3.67, 26.14], [-7.16, 7.27, 26.23], [-3.63, 7.26, 26.28], [0.0, 3.63, 26.39], [2.94, 6.13, 27.32], [1.04, 2.69, 27.25], [-2.71, 8.21, 27.24], [-0.9, 11.93, 27.13], [4.97, 5.5, 28.99], [-4.53, 9.04, 28.99], [-2.9, 10.59, 29.75], [-1.16, 1.93, 6.85], [1.16, 12.57, 6.84], [-0.01, 7.24, 6.78], [4.51, 8.32, 8.55], [-0.98, 4.45, 8.44], [-4.51, 6.19, 8.54], [0.99, 10.02, 8.46], [0.0, 7.25, 9.57], [-3.63, 3.63, 9.52], [0.0, 10.87, 9.44], [3.63, 7.25, 9.42], [-0.88, 2.66, 10.45], [-2.65, 6.38, 10.45], [0.88, 11.85, 10.44], [2.65, 8.11, 10.45], [-4.94, 5.93, 12.26], [4.94, 8.57, 12.26], [1.32, 9.56, 12.26], [-1.32, 4.94, 12.26], [3.63, 10.88, 12.26], [0.0, 7.25, 12.26], [0.93, 11.81, 14.08], [2.7, 8.18, 14.08], [-0.93, 2.7, 14.08], [-2.7, 6.32, 14.08], [3.63, 10.88, 15.07], [0.0, 7.25, 15.07], [3.63, 7.25, 15.07], [-0.0, 10.88, 15.07], [-4.55, 6.32, 16.05], [0.93, 9.95, 16.05], [4.55, 8.18, 16.05], [-0.93, 4.55, 16.05], [-1.32, 2.31, 17.88], [1.32, 12.2, 17.88], [-2.31, 5.93, 17.88], [2.31, 8.57, 17.88], [0.0, 7.25, 17.88], [3.63, 10.88, 17.88], [4.55, 8.18, 19.7], [-0.93, 4.55, 19.7], [-4.55, 6.32, 19.7], [0.93, 9.95, 19.7], [0.0, 7.25, 20.69], [3.63, 10.88, 20.69], [-0.0, 10.88, 20.69], [3.63, 7.25, 20.69], [-0.93, 2.7, 21.67], [-2.7, 6.32, 21.67], [0.93, 11.81, 21.67], [2.7, 8.18, 21.67], [-4.93, 5.93, 23.48], [4.96, 8.55, 23.52], [1.29, 9.55, 23.51], [-1.3, 4.92, 23.52], [3.64, 10.84, 23.56], [-0.04, 7.25, 23.54], [0.99, 11.75, 25.26], [2.56, 8.0, 25.32], [-0.88, 2.67, 25.34], [-2.7, 6.33, 25.29], [3.61, 10.84, 26.14], [-0.08, 7.24, 26.22], [3.62, 7.25, 26.35], [0.0, 10.88, 26.28], [-4.54, 6.34, 27.28], [0.9, 9.82, 27.13], [4.3, 8.39, 27.31], [-1.03, 4.56, 27.26], [-2.72, 5.46, 29.0], [2.28, 9.0, 28.99], [2.9, 11.17, 29.74], [-3.63, 7.26, 49.08], [-0.73, 5.81, 49.22], [-0.73, 5.81, 45.84], [-3.63, 7.26, 45.8], [-3.63, 7.25, 42.47], [-0.73, 5.8, 42.47], [-0.73, 5.8, 39.1], [-3.63, 7.25, 39.1], [-3.63, 7.25, 35.71], [-0.72, 5.82, 35.84], [-0.72, 5.78, 32.67], [-3.63, 7.25, 32.11], [2.17, 4.36, 49.08], [-2.18, 10.16, 49.22], [-2.18, 10.16, 45.84], [2.18, 4.35, 45.8], [2.17, 4.35, 42.47], [-2.18, 10.15, 42.47], [-2.18, 10.15, 39.1], [2.17, 4.35, 39.1], [2.19, 4.33, 35.74], [-2.19, 10.13, 35.66], [-2.21, 10.21, 31.91], [2.12, 4.38, 32.37], [-0.73, 13.06, 49.08], [2.17, 11.61, 49.22], [2.17, 11.61, 45.84], [-0.73, 13.06, 45.8], [-0.73, 13.05, 42.47], [2.17, 11.6, 42.47], [2.17, 11.6, 39.1], [-0.73, 13.05, 39.1], [-0.72, 12.99, 35.7], [2.18, 11.62, 35.66], [2.2, 11.55, 31.91], [-0.73, 13.13, 32.24], [-2.18, 2.91, 49.08], [0.72, 1.46, 49.22], [0.72, 1.46, 45.84], [-2.18, 2.9, 45.8], [-2.18, 2.9, 42.47], [0.72, 1.45, 42.47], [0.72, 1.45, 39.1], [-2.18, 2.9, 39.1], [-2.2, 2.92, 35.74], [0.71, 1.43, 35.84], [0.72, 1.47, 32.67], [-2.12, 2.87, 32.37], [0.72, 8.71, 49.08], [3.62, 7.26, 49.22], [3.62, 7.26, 45.84], [0.72, 8.71, 45.8], [0.72, 8.7, 42.47], [3.62, 7.25, 42.47], [3.62, 7.25, 39.1], [0.72, 8.7, 39.1], [0.71, 8.76, 35.7], [3.62, 7.25, 35.87], [3.63, 7.25, 32.74], [0.73, 8.62, 32.25]], "relaxed_positions_A": [[-1.16, 9.18, 6.85], [1.16, 5.32, 6.84], [7.24, 7.24, 6.78], [-2.74, 8.32, 8.55], [-0.98, 11.71, 8.44], [2.74, 6.19, 8.54], [0.99, 2.77, 8.46], [0.0, 0.0, 9.57], [3.63, 3.63, 9.52], [0.0, 3.62, 9.44], [-3.63, 7.25, 9.42], [-0.88, 9.91, 10.45], [4.6, 6.38, 10.45], [0.88, 4.6, 10.44], [-4.6, 8.11, 10.45], [2.31, 5.93, 12.26], [-2.31, 8.57, 12.26], [1.32, 2.31, 12.26], [-1.32, 12.2, 12.26], [3.63, 3.63, 12.26], [0.0, 0.0, 12.26], [0.93, 4.55, 14.08], [-4.55, 8.18, 14.08], [-0.93, 9.95, 14.08], [4.55, 6.32, 14.08], [3.63, 3.63, 15.07], [0.0, 0.0, 15.07], [-3.63, 7.25, 15.07], [0.0, 3.63, 15.07], [2.7, 6.32, 16.05], [0.93, 2.7, 16.05], [-2.7, 8.18, 16.05], [-0.93, 11.81, 16.05], [-1.32, 9.56, 17.88], [1.32, 4.94, 17.88], [4.94, 5.93, 17.88], [-4.94, 8.57, 17.88], [0.0, 0.0, 17.88], [3.63, 3.63, 17.88], [-2.7, 8.18, 19.7], [-0.93, 11.81, 19.7], [2.7, 6.32, 19.7], [0.93, 2.7, 19.7], [0.0, 0.0, 20.69], [3.63, 3.63, 20.69], [0.0, 3.63, 20.69], [-3.63, 7.25, 20.69], [-0.93, 9.95, 21.67], [4.55, 6.32, 21.67], [0.93, 4.55, 21.67], [-4.55, 8.18, 21.67], [2.3, 5.96, 23.52], [-2.33, 8.57, 23.49], [1.29, 2.34, 23.52], [-1.29, 12.21, 23.52], [3.62, 3.66, 23.56], [-7.22, 7.26, 23.55], [0.89, 4.58, 25.34], [-4.56, 8.17, 25.27], [-0.98, 10.02, 25.25], [4.65, 6.46, 25.33], [3.65, 3.67, 26.13], [-7.18, 7.28, 26.24], [-3.63, 7.26, 26.28], [0.0, 3.63, 26.38], [2.9, 6.16, 27.33], [1.03, 2.68, 27.25], [-2.7, 8.2, 27.25], [-0.9, 11.94, 27.13], [4.95, 5.5, 28.97], [-4.55, 9.02, 28.97], [-2.91, 10.57, 29.75], [-1.16, 1.93, 6.85], [1.16, 12.57, 6.84], [-0.01, 7.24, 6.78], [4.51, 8.32, 8.55], [-0.98, 4.45, 8.44], [-4.51, 6.19, 8.54], [0.99, 10.02, 8.46], [0.0, 7.25, 9.57], [-3.63, 3.63, 9.52], [0.0, 10.87, 9.44], [3.63, 7.25, 9.42], [-0.88, 2.66, 10.45], [-2.65, 6.38, 10.45], [0.88, 11.85, 10.44], [2.65, 8.11, 10.45], [-4.94, 5.93, 12.26], [4.94, 8.57, 12.26], [1.32, 9.56, 12.26], [-1.32, 4.94, 12.26], [3.63, 10.88, 12.26], [0.0, 7.25, 12.26], [0.93, 11.81, 14.08], [2.7, 8.18, 14.08], [-0.93, 2.7, 14.08], [-2.7, 6.32, 14.08], [3.63, 10.88, 15.07], [0.0, 7.25, 15.07], [3.63, 7.25, 15.07], [0.0, 10.88, 15.07], [-4.55, 6.32, 16.05], [0.93, 9.95, 16.05], [4.55, 8.18, 16.05], [-0.93, 4.55, 16.05], [-1.32, 2.31, 17.88], [1.32, 12.2, 17.88], [-2.31, 5.93, 17.88], [2.31, 8.57, 17.88], [0.0, 7.25, 17.88], [3.63, 10.88, 17.88], [4.55, 8.18, 19.7], [-0.93, 4.55, 19.7], [-4.55, 6.32, 19.7], [0.93, 9.95, 19.7], [0.0, 7.25, 20.69], [3.63, 10.88, 20.69], [0.0, 10.88, 20.69], [3.63, 7.25, 20.69], [-0.93, 2.7, 21.67], [-2.7, 6.32, 21.67], [0.93, 11.81, 21.67], [2.7, 8.18, 21.67], [-4.93, 5.94, 23.49], [4.95, 8.54, 23.52], [1.29, 9.55, 23.52], [-1.29, 4.92, 23.52], [3.64, 10.84, 23.56], [-0.03, 7.25, 23.56], [0.99, 11.74, 25.26], [2.59, 8.04, 25.33], [-0.89, 2.68, 25.34], [-2.71, 6.32, 25.29], [3.61, 10.83, 26.13], [-0.07, 7.23, 26.24], [3.63, 7.25, 26.36], [0.0, 10.88, 26.28], [-4.55, 6.35, 27.28], [0.9, 9.82, 27.13], [4.36, 8.35, 27.32], [-1.02, 4.57, 27.25], [-2.7, 5.48, 28.97], [2.31, 9.0, 28.97], [2.91, 11.18, 29.74], [-3.63, 7.26, 49.09], [-0.72, 5.81, 49.23], [-0.72, 5.8, 45.86], [-3.62, 7.25, 45.81], [-3.63, 7.25, 42.48], [-0.73, 5.8, 42.48], [-0.73, 5.8, 39.11], [-3.63, 7.25, 39.11], [-3.63, 7.25, 35.7], [-0.72, 5.82, 35.84], [-0.73, 5.77, 32.66], [-3.63, 7.25, 32.13], [2.18, 4.36, 49.09], [-2.17, 10.16, 49.23], [-2.17, 10.16, 45.86], [2.18, 4.35, 45.81], [2.17, 4.35, 42.48], [-2.18, 10.15, 42.48], [-2.18, 10.15, 39.11], [2.17, 4.35, 39.11], [2.19, 4.33, 35.75], [-2.19, 10.13, 35.67], [-2.21, 10.2, 31.91], [2.12, 4.38, 32.38], [-0.73, 13.06, 49.09], [2.18, 11.61, 49.23], [2.18, 11.61, 45.86], [-0.72, 13.06, 45.81], [-0.73, 13.05, 42.48], [2.17, 11.6, 42.48], [2.17, 11.6, 39.11], [-0.73, 13.05, 39.11], [-0.72, 12.99, 35.7], [2.18, 11.62, 35.67], [2.21, 11.55, 31.9], [-0.73, 13.14, 32.23], [-2.18, 2.91, 49.09], [0.73, 1.45, 49.23], [0.73, 1.45, 45.86], [-2.17, 2.9, 45.81], [-2.18, 2.9, 42.48], [0.72, 1.45, 42.48], [0.72, 1.45, 39.11], [-2.18, 2.9, 39.11], [-2.2, 2.92, 35.75], [0.71, 1.43, 35.84], [0.72, 1.47, 32.66], [-2.12, 2.86, 32.38], [0.72, 8.71, 49.09], [3.63, 7.26, 49.23], [3.63, 7.26, 45.86], [0.73, 8.7, 45.81], [0.72, 8.7, 42.48], [3.62, 7.25, 42.48], [3.62, 7.25, 39.11], [0.72, 8.7, 39.11], [0.71, 8.76, 35.7], [3.62, 7.25, 35.87], [3.62, 7.25, 32.72], [0.73, 8.62, 32.23]], "largest_force_eV_per_A": 0.059}, "notes_on_the_results": {"warnings": ["Alone, the slab of Ba₃SiO₅ has states deep in its gap, as a face that isn't fully reconstructed does. Its bare levels, the dipole and the work may therefore be far from a real surface's."]}, "run_times": ["structure search with the learned potential PET-MAD and D3 (204 atoms): 525 s on 16 vCPUs (AMD EPYC).", "r²SCAN+rVV10 potentials and edges of a bulk crystal in our DFT code, 2 runs (2 to 18 atoms): 7 to 9 s each on 16 vCPUs (AMD EPYC).", "HSE06 band edges of a bulk crystal in our DFT code, 2 runs (2 to 18 atoms): 7 to 22 s each on 16 vCPUs (AMD EPYC, Intel Xeon).", "r²SCAN+rVV10 relaxation of a slab in our DFT code, 3 runs (60 to 204 atoms): 36 to 477 s each on 16 vCPUs (AMD EPYC).", "r²SCAN+rVV10 single point of a slab in our DFT code, 3 runs (60 to 204 atoms): 25 to 301 s each on 16 vCPUs (AMD EPYC)."]}